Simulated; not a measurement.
{"material": "P4₂/mnm GeO₂(100) on P2₁2₁2 As₂SO₆(001)", "family": "junctions of semiconductors and insulators", "design": {"substrate": "As2SO6", "film": "GeO2", "fit": 1}, "method": "One abrupt interface between two stoichiometric slabs in vacuum, at 0 K, with the film strained to the substrate. Indices are on the axes of each space group's standard setting. Each crystal was relaxed beforehand in r²SCAN+rVV10 in VASP. The learned potential PET-MAD ranked its faces and endings, and with D3 chose the arrangement, and but for magnetic metals and some other magnets set the film's thinning and inner displacements and each slab's far face, which DFT holds as they are. r²SCAN+rVV10 in our DFT code (PAW, 480 eV, dipole correction) relaxed up to 6 Å on each side of the interface, and the same atoms of each slab alone, for up to three pairs of endings. The values are those of the pair with the highest work of separation less the cost of its two cuts, which is the potential's less what the bare slabs gain in DFT. Band edges are those of the unstrained bulk crystals in HSE06, plus any spin–orbit shift from r²SCAN in VASP, lined up by the atoms' potentials in each slab's middle, and followed to the interface along any field there.", "check_against_measurements": {"summary": "The valence offsets were compared with published measurements on 103 pairs, whatever face was measured, and the conduction offsets on 40, many of them derived from measured gaps. They were 0.91 and 0.93 eV off (root mean square). Half of the valence offsets were within 0.38 eV, but 19 missed by over 1 eV, and the worst by 3.9 eV. Sorted afterwards, those with a face that is said to be made neutral by a partly filled plane, or with a warning of a field, did no better than predicting no change, and those with a gap of over 6 eV were about 1.2 eV off. The work and the dipole are unchecked. About a fifth of the library was added after this comparison: most of its magnets, ordered alloys and semimetals, every crystal of over 24 atoms, and those with Pr, Nd or a noble gas.", "properties": {"valence offset": {"bar": "missed, with a mean error in a change of 0.92 eV, against a bar of 0.35 and 1.76 for predicting no change", "least_change_taken_as_resolved": "0.95 eV"}, "conduction offset": {"bar": "missed, with a mean error in a change of 0.70 eV, against a bar of 0.35 and 1.42 for predicting no change", "least_change_taken_as_resolved": "0.95 eV"}}}, "warnings": ["Nothing tests how far the two crystals would react in time, or whether this interface could be grown. Other faces, endings or oxygen contents can give very different values."], "substrate": {"formula": "As2SO6", "space_group": "P2_12_12", "lattice_lengths_A": [4.614, 11.477, 4.665], "face": "(001)", "cells_in_the_ending": 1, "outer_planes_before_relaxing": "O₂, As₂S at 0.8 Å, O₂ at 1.1 Å, O₄ at 1.7 Å", "on_the_relaxed_bare_face": "each element's outermost atom lies at a depth of 0.0 Å for O, 0.8 Å for S and 0.8 Å for As", "hse06_gap_eV": 5.72, "r2scan_rvv10_gap_without_spin_orbit_coupling_eV": 4.84, "spin_orbit_coupling_included": true, "bare_ionisation_energy_eV": 7.87, "bare_electron_affinity_eV": 2.16}, "film": {"formula": "GeO2", "space_group": "P4_2/mnm", "lattice_lengths_A": [4.4, 4.4, 2.875], "face": "(100)", "cells_in_the_ending": 1, "outer_planes_before_relaxing": "O, Ge at 0.9 Å, O at 1.7 Å, O at 2.2 Å", "on_the_relaxed_bare_face": "each element's outermost atom lies at a depth of 0.0 Å for O and 1.0 Å for Ge", "note": "The lattice lengths are the unstrained crystal's, and the bare levels the strained film's.", "hse06_gap_eV": 3.75, "r2scan_rvv10_gap_without_spin_orbit_coupling_eV": 2.51, "spin_orbit_coupling_included": true, "bare_ionisation_energy_eV": 9.68, "bare_electron_affinity_eV": 5.93}, "fit": "4 cells of GeO₂(100) on 1 of As₂SO₆(001), with [010] along [100], in 53.0 Å² and 168 atoms; the film is strained by +4.9% and −0.2% in the plane and −2.2% along its normal", "values": {"valence_offset_eV": -1.43, "conduction_offset_eV": -3.4, "work_of_separation_J_per_m2": 0.3, "shortest_distance_across_A": 2.68, "interface_dipole_eV": 0.38, "alignment": "staggered (type II), with the lower conduction edge in GeO₂ and the higher valence edge in As₂SO₆"}, "standard_errors": {}, "definitions": {"valence_offset_eV": "The film's valence edge less the substrate's.", "conduction_offset_eV": "The film's conduction edge less the substrate's.", "work_of_separation_J_per_m2": "The energy to part the interface into two relaxed slabs, with the film still strained.", "shortest_distance_across_A": "The shortest distance between an atom of the substrate and one of the film.", "interface_dipole_eV": "How far joining raises the film's levels against the substrate's, from where a common vacuum level puts them."}, "search": ["the learned potential PET-MAD, with D3's dispersion, relaxed 32 placings, and has a work of separation of 0.27 J/m² for this one", "As₂SO₆ ends, before relaxing and in one cell of its face, in O₂, As₂S at 0.8 Å, O₂ at 1.1 Å, O₄ at 1.7 Å", "GeO₂ ends, before relaxing and in one cell of its face, in O, Ge at 0.9 Å, O at 1.7 Å, O at 2.2 Å"], "other_endings": [], "bonding": "shortest distance across 2.68 Å (O–O, the film's atom first); contacts within 1.17 times their covalent radii and 0.7 Å of both atoms' shortest: none", "structure": {"cell_A": [[4.614, 0.0, 0.0], [0.0, 11.477, 0.0], [0.0, 0.0, 50.4]], "symbols": "O O S As As O O O O O O O O As As S O O O O S As As O O O O O O O O As As S O O O O S As As O O O O O O O O As As S O O O O S As As O O O O O O O O As As S O O O Ge O O Ge O O Ge O O Ge O O Ge O O Ge O O Ge O O Ge O O Ge O O Ge O O Ge O O Ge O O Ge O O Ge O O Ge O O Ge O O Ge O O Ge O O Ge O O Ge O O Ge O O Ge O O Ge O O Ge O O Ge O O Ge O O Ge O O Ge O O Ge O O Ge O O Ge O O Ge O", "substrate_atoms": 72, "positions_from_the_learned_potential_A": [[2.85, 4.64, 7.08], [1.69, 6.8, 7.07], [2.29, 5.74, 7.83], [3.34, 2.29, 7.87], [1.27, 9.22, 7.86], [0.4, 2.79, 8.13], [4.21, 8.74, 8.13], [3.41, 6.27, 8.74], [1.24, 5.24, 8.83], [1.09, 10.94, 8.72], [3.56, 0.54, 8.69], [2.7, 2.99, 9.38], [1.91, 8.48, 9.35], [1.04, 3.54, 9.64], [3.58, 7.93, 9.62], [0.0, 0.01, 9.65], [0.57, 1.08, 10.44], [4.02, 10.43, 10.43], [2.89, 4.67, 11.74], [1.73, 6.8, 11.74], [2.31, 5.74, 12.52], [3.38, 2.21, 12.59], [1.23, 9.27, 12.59], [0.43, 2.75, 12.87], [4.18, 8.73, 12.87], [3.38, 6.26, 13.46], [1.23, 5.21, 13.46], [1.08, 10.95, 13.49], [3.54, 0.53, 13.49], [2.74, 2.99, 14.08], [1.87, 8.48, 14.08], [1.08, 3.53, 14.36], [3.54, 7.95, 14.36], [0.0, 0.0, 14.43], [0.58, 1.07, 15.2], [4.04, 10.41, 15.2], [2.88, 4.67, 16.41], [1.73, 6.81, 16.41], [2.31, 5.74, 17.19], [3.38, 2.21, 17.25], [1.23, 9.27, 17.25], [0.43, 2.75, 17.53], [4.18, 8.73, 17.53], [3.38, 6.26, 18.12], [1.23, 5.21, 18.12], [1.08, 10.95, 18.15], [3.54, 0.53, 18.15], [2.74, 2.99, 18.74], [1.87, 8.48, 18.74], [1.08, 3.53, 19.02], [3.54, 7.95, 19.02], [0.0, 0.0, 19.09], [0.59, 1.07, 19.87], [4.03, 10.41, 19.86], [2.84, 4.64, 21.09], [1.68, 6.78, 21.07], [2.29, 5.73, 21.87], [3.32, 2.13, 21.99], [1.27, 9.37, 22.04], [0.35, 2.73, 22.23], [4.22, 8.82, 22.27], [3.42, 6.29, 22.73], [1.26, 5.22, 22.86], [1.14, 11.0, 23.03], [3.55, 0.43, 22.82], [2.65, 2.92, 23.45], [1.9, 8.45, 23.44], [1.01, 3.49, 23.73], [3.57, 7.95, 23.71], [4.58, 0.02, 23.88], [0.38, 1.18, 24.63], [4.06, 10.39, 24.65], [0.07, 10.28, 43.33], [0.55, 0.24, 42.34], [1.62, 10.28, 41.54], [3.83, 0.24, 41.06], [2.94, 10.28, 40.21], [2.11, 0.24, 39.32], [4.42, 10.28, 38.94], [0.64, 0.24, 38.06], [1.48, 10.28, 37.17], [3.78, 0.24, 36.79], [2.94, 10.28, 35.9], [2.11, 0.24, 35.02], [4.41, 10.28, 34.64], [0.64, 0.24, 33.75], [1.48, 10.28, 32.87], [3.78, 0.24, 32.49], [2.94, 10.28, 31.6], [2.11, 0.24, 30.71], [4.42, 10.28, 30.32], [0.64, 0.24, 29.44], [1.54, 10.27, 28.58], [3.95, 0.24, 28.09], [2.86, 10.28, 27.28], [2.32, 0.24, 26.36], [0.07, 1.67, 43.33], [0.55, 3.11, 42.34], [1.62, 1.67, 41.54], [3.83, 3.11, 41.06], [2.94, 1.67, 40.21], [2.11, 3.11, 39.32], [4.42, 1.67, 38.94], [0.64, 3.11, 38.06], [1.48, 1.68, 37.17], [3.78, 3.11, 36.79], [2.94, 1.67, 35.9], [2.11, 3.1, 35.02], [4.41, 1.67, 34.64], [0.64, 3.11, 33.75], [1.48, 1.68, 32.87], [3.78, 3.11, 32.49], [2.94, 1.67, 31.6], [2.12, 3.11, 30.71], [4.42, 1.67, 30.32], [0.64, 3.1, 29.46], [1.53, 1.68, 28.59], [3.94, 3.11, 28.11], [2.86, 1.66, 27.32], [2.39, 3.12, 26.33], [0.07, 4.54, 43.33], [0.55, 5.97, 42.34], [1.62, 4.54, 41.54], [3.83, 5.98, 41.06], [2.94, 4.54, 40.21], [2.11, 5.98, 39.32], [4.42, 4.54, 38.94], [0.64, 5.98, 38.06], [1.48, 4.55, 37.17], [3.78, 5.98, 36.79], [2.94, 4.54, 35.9], [2.11, 5.97, 35.02], [4.41, 4.54, 34.64], [0.64, 5.98, 33.75], [1.48, 4.55, 32.87], [3.78, 5.98, 32.49], [2.94, 4.54, 31.6], [2.12, 5.98, 30.71], [4.42, 4.54, 30.33], [0.64, 5.98, 29.47], [1.52, 4.55, 28.58], [3.93, 5.98, 28.14], [2.87, 4.54, 27.34], [2.42, 5.97, 26.31], [0.07, 7.41, 43.33], [0.55, 8.84, 42.34], [1.62, 7.41, 41.54], [3.83, 8.85, 41.06], [2.94, 7.41, 40.21], [2.11, 8.85, 39.32], [4.42, 7.41, 38.94], [0.64, 8.84, 38.06], [1.48, 7.41, 37.17], [3.78, 8.85, 36.79], [2.94, 7.41, 35.9], [2.11, 8.84, 35.02], [4.41, 7.41, 34.64], [0.64, 8.84, 33.75], [1.48, 7.41, 32.87], [3.78, 8.85, 32.49], [2.94, 7.41, 31.6], [2.12, 8.84, 30.71], [4.42, 7.41, 30.33], [0.64, 8.85, 29.45], [1.52, 7.4, 28.59], [3.94, 8.84, 28.1], [2.87, 7.41, 27.35], [2.35, 8.82, 26.34]], "relaxed_positions_A": [[2.85, 4.64, 7.08], [1.69, 6.8, 7.07], [2.29, 5.74, 7.83], [3.34, 2.29, 7.87], [1.27, 9.22, 7.86], [0.4, 2.79, 8.13], [4.21, 8.74, 8.13], [3.41, 6.27, 8.74], [1.24, 5.24, 8.83], [1.09, 10.94, 8.72], [3.56, 0.54, 8.69], [2.7, 2.99, 9.38], [1.91, 8.48, 9.35], [1.04, 3.54, 9.64], [3.58, 7.93, 9.62], [0.0, 0.01, 9.65], [0.57, 1.08, 10.44], [4.02, 10.43, 10.43], [2.89, 4.67, 11.74], [1.73, 6.8, 11.74], [2.31, 5.74, 12.52], [3.38, 2.21, 12.59], [1.23, 9.27, 12.59], [0.43, 2.75, 12.87], [4.18, 8.73, 12.87], [3.38, 6.26, 13.46], [1.23, 5.21, 13.46], [1.08, 10.95, 13.49], [3.54, 0.53, 13.49], [2.74, 2.99, 14.08], [1.87, 8.48, 14.08], [1.08, 3.53, 14.36], [3.54, 7.95, 14.36], [0.0, 0.0, 14.43], [0.58, 1.07, 15.2], [4.04, 10.41, 15.2], [2.88, 4.67, 16.41], [1.73, 6.81, 16.41], [2.31, 5.74, 17.19], [3.38, 2.21, 17.25], [1.23, 9.27, 17.25], [0.43, 2.75, 17.53], [4.18, 8.73, 17.53], [3.38, 6.26, 18.12], [1.23, 5.21, 18.12], [1.08, 10.95, 18.15], [3.54, 0.53, 18.15], [2.74, 2.99, 18.74], [1.87, 8.48, 18.74], [1.08, 3.53, 19.02], [3.54, 7.95, 19.02], [0.0, 0.0, 19.09], [0.58, 1.07, 19.88], [4.03, 10.41, 19.88], [2.87, 4.63, 21.12], [1.69, 6.78, 21.1], [2.3, 5.72, 21.88], [3.34, 2.12, 21.99], [1.26, 9.38, 22.06], [0.36, 2.72, 22.25], [4.22, 8.81, 22.28], [3.41, 6.28, 22.77], [1.27, 5.2, 22.88], [1.14, 11.0, 23.1], [3.55, 0.41, 22.85], [2.66, 2.89, 23.46], [1.9, 8.46, 23.46], [1.03, 3.48, 23.73], [3.56, 7.94, 23.71], [4.56, 0.01, 23.93], [0.32, 1.18, 24.7], [4.05, 10.38, 24.7], [0.1, 10.29, 43.22], [0.59, 0.24, 42.23], [1.66, 10.29, 41.43], [3.87, 0.25, 40.95], [2.98, 10.29, 40.1], [2.15, 0.25, 39.21], [4.46, 10.29, 38.83], [0.68, 0.24, 37.95], [1.51, 10.29, 37.06], [3.82, 0.25, 36.68], [2.98, 10.29, 35.79], [2.14, 0.24, 34.91], [4.45, 10.28, 34.53], [0.68, 0.24, 33.64], [1.51, 10.29, 32.76], [3.82, 0.25, 32.38], [2.98, 10.29, 31.49], [2.15, 0.25, 30.61], [4.45, 10.29, 30.21], [0.67, 0.24, 29.32], [1.58, 10.28, 28.49], [3.98, 0.25, 27.97], [2.89, 10.29, 27.16], [2.3, 0.27, 26.28], [0.1, 1.68, 43.22], [0.59, 3.11, 42.23], [1.66, 1.68, 41.43], [3.87, 3.11, 40.95], [2.98, 1.68, 40.1], [2.15, 3.12, 39.21], [4.46, 1.68, 38.83], [0.68, 3.11, 37.95], [1.51, 1.68, 37.06], [3.82, 3.12, 36.68], [2.98, 1.68, 35.79], [2.14, 3.11, 34.91], [4.45, 1.68, 34.53], [0.68, 3.11, 33.64], [1.51, 1.68, 32.76], [3.82, 3.12, 32.38], [2.98, 1.68, 31.49], [2.14, 3.12, 30.62], [4.45, 1.68, 30.21], [0.67, 3.12, 29.35], [1.57, 1.7, 28.5], [3.97, 3.12, 28.01], [2.89, 1.68, 27.21], [2.4, 3.14, 26.25], [0.1, 4.55, 43.22], [0.59, 5.98, 42.23], [1.66, 4.55, 41.43], [3.87, 5.98, 40.95], [2.98, 4.55, 40.1], [2.15, 5.98, 39.21], [4.46, 4.55, 38.83], [0.68, 5.98, 37.95], [1.51, 4.55, 37.06], [3.82, 5.99, 36.68], [2.98, 4.55, 35.79], [2.14, 5.98, 34.91], [4.45, 4.55, 34.53], [0.68, 5.98, 33.64], [1.51, 4.55, 32.76], [3.82, 5.99, 32.38], [2.98, 4.55, 31.49], [2.14, 5.98, 30.62], [4.46, 4.55, 30.24], [0.67, 5.99, 29.37], [1.56, 4.56, 28.49], [3.97, 5.99, 28.03], [2.91, 4.56, 27.24], [2.44, 5.99, 26.23], [0.1, 7.42, 43.22], [0.59, 8.85, 42.23], [1.66, 7.42, 41.43], [3.87, 8.85, 40.95], [2.98, 7.42, 40.1], [2.15, 8.85, 39.21], [4.46, 7.42, 38.83], [0.68, 8.85, 37.95], [1.51, 7.42, 37.06], [3.82, 8.86, 36.68], [2.98, 7.42, 35.79], [2.14, 8.85, 34.91], [4.45, 7.42, 34.53], [0.68, 8.85, 33.64], [1.51, 7.42, 32.76], [3.82, 8.86, 32.38], [2.98, 7.42, 31.49], [2.15, 8.85, 30.61], [4.45, 7.43, 30.23], [0.67, 8.86, 29.33], [1.56, 7.41, 28.5], [3.98, 8.85, 27.98], [2.9, 7.42, 27.24], [2.32, 8.82, 26.26]], "largest_force_eV_per_A": 0.176}, "run_times": ["structure search with the learned potential PET-MAD and D3 (168 atoms): 435 s on 16 vCPUs (Intel Xeon).", "r²SCAN+rVV10 potentials and edges of a bulk crystal in our DFT code, 2 runs (6 to 18 atoms): 4 to 10 s each on 16 vCPUs (AMD EPYC, Intel Xeon).", "HSE06 band edges of a bulk crystal in our DFT code, 2 runs (6 to 18 atoms): 5 to 16 s each on 16 vCPUs (AMD EPYC).", "r²SCAN+rVV10 relaxation of a slab in our DFT code, 3 runs (72 to 168 atoms): 158 to 968 s each on 16 vCPUs (AMD EPYC, Intel Xeon).", "r²SCAN+rVV10 single point of a slab in our DFT code, 3 runs (72 to 168 atoms): 43 to 134 s each on 16 vCPUs (AMD EPYC)."]}